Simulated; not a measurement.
{"material": "Cmcm VB(010) on Pmn2₁ Cu₂MgSiS₄(010)", "family": "metals on semiconductors and insulators", "design": {"substrate": "Cu2MgSiS4", "film": "VB", "fit": 1}, "method": "One abrupt interface between two stoichiometric slabs in vacuum, at 0 K, with the film strained to the substrate. Each crystal was relaxed beforehand in r²SCAN+rVV10 in VASP. The learned potential PET-MAD ranked its faces and endings, and with D3 chose the arrangement, and but for a ferromagnet set the film's thinning and inner displacements and each slab's far face, which DFT holds as they are. r²SCAN+rVV10 in our DFT code (PAW, 480 eV, dipole correction) relaxed up to 6 Å on each side of the interface, and the same atoms of each slab alone, for up to three pairs of endings. The values are those of the pair with the highest work of separation less what its two cuts cost in the potential. Band edges are those of the unstrained bulk crystals in HSE06, plus any spin–orbit shift from r²SCAN in VASP, lined up by the atoms' potentials in each slab's middle, and followed to the interface along any field there.", "check_against_measurements": {"summary": "The barriers were compared with published measurements on 249 pairs, whatever face was measured and with a pair's two barriers related by its measured gap, and were 0.45 eV off for electrons and 0.53 for holes (root mean square), with the largest misses on wide gaps. Their differences between two substrates under one metal beat predicting none, though for electrons only narrowly without the gaps of over 5 eV, but those between two metals on one substrate didn't: they were 0.44 eV off against 0.38, though 70% of those measured at 0.2 eV or more had the right sign. The works were compared with those of 62 pairs, mostly from liquid drops on ceramics or glass and then raised by 28% (the median by which the solid metals' calculated surface energies exceed their liquids' measured surface tensions), and were 0.76 J/m² too high on average, most of all on nitrides, SiC and diamond, and their differences were worse than predicting none (1.04 against 0.54 J/m²). The dipole is unchecked. Where two metals' barriers were calculated to differ by 0.65 eV or more, the measured difference was typically a third of that, so a ranking of metals is the calculation's, and may not hold in real contacts. The 25 electron barriers that were calculated at 0.6 eV or less, with 1.5 eV or more for holes, were 0.5 eV too low on average. About a fifth of the library was added after this comparison: most of its magnets, ordered alloys and semimetals, every crystal of over 24 atoms, and those with Pr, Nd or a noble gas. Eleven electron barriers with those metals, seven of them Cr's, were then 0.77 eV off, or 0.43 without Cr on BN, which was 2.2 eV too low. Three more were stopped unfinished.", "properties": {"electron barrier": {"bar": "missed, with an error in a change of substrate of 0.63 eV, against a bar of 0.40 and 1.31 for predicting no change", "least_change_taken_as_resolved": "0.65 eV"}, "hole barrier": {"bar": "missed, with an error in a change of substrate of 0.80 eV, against a bar of 0.40 and 1.71 for predicting no change", "least_change_taken_as_resolved": "0.8 eV"}}, "failed": {"a barrier's change between two metals on one substrate": "an error of 0.44 eV, against a bar of 0.40 and 0.38 for predicting no change", "work of separation": "an error in a change of 1.04 J/m², against a bar of 0.45 and 0.54 for predicting no change"}}, "warnings": ["Nothing tests whether the two crystals would react, or whether this interface could be grown. Other faces, endings or oxygen contents can give very different values."], "caution": "Some of these results are doubtful; see the notes after them.", "substrate": {"formula": "Cu2MgSiS4", "space_group": "Pmn2_1", "lattice_lengths_A": [7.507, 6.385, 6.154], "face": "(010)", "cells_in_the_ending": 1, "outer_planes_before_relaxing": "Cu₂S₂, MgSiS at 1.0 Å, S at 1.3 Å", "hse06_gap_eV": 3.11, "spin_orbit_coupling_included": true, "bare_ionisation_energy_eV": 6.01, "bare_electron_affinity_eV": 2.91}, "film": {"formula": "VB", "space_group": "Cmcm", "lattice_lengths_A": [3.031, 7.999, 2.955], "face": "(010)", "cells_in_the_ending": 1, "outer_planes_before_relaxing": "V, B at 0.7 Å, B at 1.7 Å, V at 2.4 Å", "bare_work_function_eV": 3.78}, "fit": "10 cells of VB(010) on 2 of Cu₂MgSiS₄(010), with [100] along [001], in 92.4 Å² and 216 atoms; the film is strained by +1.6% and +1.5% in the plane and −0.4% along its normal", "values": {"electron_barrier_eV": 1.7, "hole_barrier_eV": 1.41, "work_of_separation_J_per_m2": 2.11, "shortest_distance_across_A": 2.06, "interface_dipole_eV": -0.82}, "standard_errors": {}, "definitions": {"electron_barrier_eV": "The substrate's conduction edge less the Fermi level.", "hole_barrier_eV": "The Fermi level less the substrate's valence edge.", "work_of_separation_J_per_m2": "The energy to part the interface into two relaxed slabs, with the film still strained.", "shortest_distance_across_A": "The shortest distance between an atom of the substrate and one of the film.", "interface_dipole_eV": "How far joining raises the film's levels against the substrate's, from where a common vacuum level puts them."}, "search": ["the learned potential PET-MAD, with D3's dispersion, relaxed 32 placings of 2 pairs of endings, and has a work of separation of 2.23 J/m² for this one", "Cu₂MgSiS₄ ends, before relaxing and in one cell of its face, in Cu₂S₂, MgSiS at 1.0 Å, S at 1.3 Å", "VB ends, before relaxing and in one cell of its face, in V, B at 0.7 Å, B at 1.7 Å, V at 2.4 Å"], "other_endings": ["in the same DFT with VB ending in B, V at 0.7 Å, V at 2.3 Å, B at 3.0 Å, which ranks 1.46 J/m² behind: electron barrier 1.77 eV, hole barrier 1.34 eV, dipole +0.69 eV and work of separation 1.06 J/m²"], "bonding": "shortest distance across 2.06 Å (B–Cu, the film's atom first); contacts within 1.17 times their covalent radii and 0.7 Å of both atoms' shortest: B–Cu 4.3 per nm² at 2.06–2.27 Å, V–S 9.7 per nm² at 2.30–2.58 Å, V–Si 2.2 per nm² at 2.44–2.98 Å, V–Cu 17.3 per nm² at 2.53–2.92 Å", "structure": {"cell_A": [[6.154, 0.0, 0.0], [0.0, 15.014, 0.0], [0.0, 0.0, 43.2]], "symbols": "S S Cu Cu S Si Mg S S Mg Si S Cu Cu S S S S Cu Cu S Si Mg S S Mg Si S Cu Cu S S S S Cu Cu S Si Mg S S Mg Si S Cu Cu S S S S Cu Cu S Si Mg S S Mg Si S Cu Cu S S S S Cu Cu S Si Mg S S Mg Si S Cu Cu S S S S Cu Cu S Si Mg S S Mg Si S Cu Cu S S V B B V V B B V V B B V V B B V V B B V V B B V V B B V V B B V V B B V V B B V V B B V V B B V V B B V V B B V V B B V V B B V V B B V V B B V V B B V V B B V V B B V V B B V V B B V V B B V V B B V V B B V V B B V V B B V V B B V V B B V", "substrate_atoms": 96, "positions_from_the_learned_potential_A": [[0.74, 1.72, 7.12], [0.74, 5.78, 7.12], [2.82, 1.86, 7.84], [2.82, 5.64, 7.84], [4.04, 15.01, 8.03], [0.05, 15.01, 8.15], [0.13, 3.75, 8.35], [3.8, 3.75, 8.5], [0.68, 0.0, 10.23], [3.14, 0.0, 10.33], [3.12, 3.75, 10.54], [0.99, 3.75, 10.64], [0.01, 1.83, 11.41], [0.01, 5.68, 11.41], [3.89, 2.02, 11.53], [3.89, 5.49, 11.53], [0.8, 1.72, 13.58], [0.8, 5.79, 13.58], [3.07, 1.9, 13.68], [3.07, 5.61, 13.68], [4.06, 0.0, 14.5], [0.05, 0.0, 14.6], [0.06, 3.75, 14.75], [3.76, 3.75, 14.84], [0.69, 0.0, 16.64], [3.14, 0.0, 16.74], [3.12, 3.75, 16.88], [0.99, 3.75, 16.99], [6.15, 1.86, 17.8], [6.15, 5.65, 17.8], [3.88, 2.03, 17.9], [3.88, 5.47, 17.9], [0.79, 1.71, 19.92], [0.79, 5.79, 19.92], [3.07, 1.81, 20.04], [3.07, 5.69, 20.03], [4.04, 0.03, 21.04], [0.02, 0.01, 20.95], [0.09, 3.75, 21.09], [3.79, 3.75, 21.03], [1.0, 0.31, 22.88], [3.26, 14.74, 23.47], [3.32, 3.76, 23.09], [1.24, 3.76, 23.39], [0.26, 2.01, 24.42], [0.25, 5.49, 24.43], [4.26, 2.03, 23.88], [4.25, 5.49, 23.87], [0.74, 9.23, 7.12], [0.74, 13.29, 7.12], [2.82, 9.37, 7.84], [2.82, 13.15, 7.84], [4.04, 7.5, 8.03], [0.05, 7.51, 8.15], [0.13, 11.26, 8.35], [3.8, 11.26, 8.5], [0.68, 7.51, 10.23], [3.14, 7.51, 10.33], [3.12, 11.26, 10.54], [0.99, 11.26, 10.64], [0.01, 9.34, 11.41], [0.01, 13.19, 11.41], [3.89, 9.53, 11.53], [3.89, 12.99, 11.53], [0.8, 9.23, 13.58], [0.8, 13.29, 13.58], [3.07, 9.4, 13.68], [3.07, 13.12, 13.68], [4.06, 7.51, 14.5], [0.05, 7.51, 14.6], [0.06, 11.26, 14.75], [3.76, 11.26, 14.84], [0.69, 7.51, 16.64], [3.14, 7.51, 16.74], [3.12, 11.26, 16.88], [0.99, 11.26, 16.99], [6.15, 9.37, 17.8], [6.15, 13.16, 17.8], [3.88, 9.54, 17.9], [3.88, 12.98, 17.9], [0.72, 9.3, 20.09], [0.73, 13.22, 20.09], [3.01, 9.25, 20.02], [3.01, 13.27, 20.03], [4.04, 7.48, 21.03], [0.01, 7.5, 20.95], [6.15, 11.26, 21.6], [3.67, 11.26, 20.89], [0.99, 7.2, 22.88], [3.25, 7.79, 23.45], [3.44, 11.26, 22.96], [1.52, 11.26, 23.85], [0.05, 8.23, 24.56], [0.04, 14.3, 24.57], [4.7, 9.68, 23.59], [4.71, 12.84, 23.59], [4.6, 11.26, 36.08], [6.14, 9.76, 35.55], [6.14, 11.26, 34.53], [1.52, 9.76, 33.87], [6.14, 11.26, 32.22], [4.6, 9.76, 31.57], [4.6, 11.26, 30.56], [6.14, 9.76, 29.91], [4.61, 11.26, 28.26], [0.0, 9.76, 27.59], [6.13, 11.26, 26.62], [1.56, 9.85, 25.96], [1.52, 11.26, 36.08], [3.06, 9.76, 35.55], [3.06, 11.26, 34.53], [4.6, 9.76, 33.87], [3.06, 11.26, 32.22], [1.52, 9.76, 31.57], [1.52, 11.26, 30.56], [3.06, 9.76, 29.91], [1.54, 11.26, 28.26], [3.08, 9.76, 27.59], [3.12, 11.26, 26.63], [4.62, 9.76, 25.97], [4.6, 14.26, 36.08], [6.14, 12.76, 35.55], [6.14, 14.26, 34.53], [1.52, 12.76, 33.87], [6.14, 14.26, 32.22], [4.6, 12.76, 31.57], [4.6, 14.26, 30.56], [6.14, 12.76, 29.91], [4.6, 14.26, 28.25], [0.0, 12.75, 27.59], [6.13, 14.25, 26.62], [1.56, 12.66, 25.96], [1.52, 14.26, 36.08], [3.06, 12.76, 35.55], [3.06, 14.26, 34.53], [4.6, 12.76, 33.87], [3.06, 14.26, 32.22], [1.52, 12.76, 31.57], [1.52, 14.26, 30.56], [3.06, 12.76, 29.91], [1.53, 14.26, 28.24], [3.08, 12.76, 27.59], [3.08, 14.25, 26.57], [4.62, 12.76, 25.97], [4.6, 2.25, 36.08], [6.14, 0.75, 35.55], [6.14, 2.25, 34.53], [1.52, 0.75, 33.87], [6.14, 2.25, 32.22], [4.6, 0.75, 31.57], [4.6, 2.25, 30.56], [6.13, 0.75, 29.91], [4.59, 2.26, 28.26], [6.12, 0.75, 27.59], [6.14, 2.25, 26.59], [1.56, 0.71, 26.07], [1.52, 2.25, 36.08], [3.06, 0.75, 35.55], [3.06, 2.25, 34.53], [4.6, 0.75, 33.87], [3.06, 2.25, 32.22], [1.52, 0.75, 31.57], [1.52, 2.25, 30.56], [3.06, 0.75, 29.91], [1.5, 2.26, 28.26], [3.06, 0.75, 27.63], [3.01, 2.26, 26.65], [4.53, 0.84, 25.99], [4.6, 5.25, 36.08], [6.14, 3.75, 35.55], [6.14, 5.25, 34.53], [1.52, 3.75, 33.87], [6.14, 5.25, 32.22], [4.6, 3.75, 31.57], [4.6, 5.25, 30.56], [6.13, 3.75, 29.9], [4.59, 5.25, 28.26], [6.1, 3.75, 27.54], [6.14, 5.25, 26.59], [1.52, 3.75, 25.96], [1.52, 5.25, 36.08], [3.06, 3.75, 35.55], [3.06, 5.25, 34.53], [4.6, 3.75, 33.87], [3.06, 5.25, 32.22], [1.52, 3.75, 31.57], [1.52, 5.25, 30.56], [3.06, 3.75, 29.92], [1.5, 5.25, 28.26], [3.04, 3.75, 27.6], [3.01, 5.24, 26.65], [4.48, 3.75, 25.83], [4.6, 8.25, 36.08], [6.14, 6.75, 35.55], [6.14, 8.26, 34.53], [1.52, 6.75, 33.87], [6.14, 8.26, 32.22], [4.6, 6.76, 31.57], [4.6, 8.26, 30.56], [6.13, 6.75, 29.91], [4.6, 8.26, 28.25], [6.12, 6.75, 27.59], [6.13, 8.26, 26.62], [1.56, 6.8, 26.07], [1.52, 8.25, 36.08], [3.06, 6.75, 35.55], [3.06, 8.26, 34.53], [4.6, 6.75, 33.87], [3.06, 8.26, 32.22], [1.52, 6.76, 31.57], [1.52, 8.26, 30.56], [3.06, 6.75, 29.91], [1.53, 8.26, 28.24], [3.06, 6.76, 27.63], [3.08, 8.26, 26.58], [4.53, 6.67, 26.0]], "relaxed_positions_A": [[0.74, 1.72, 7.12], [0.74, 5.78, 7.12], [2.82, 1.86, 7.84], [2.82, 5.64, 7.84], [4.04, 15.01, 8.03], [0.05, 15.01, 8.15], [0.13, 3.75, 8.35], [3.8, 3.75, 8.5], [0.68, 0.0, 10.23], [3.14, 0.0, 10.33], [3.12, 3.75, 10.54], [0.99, 3.75, 10.64], [0.01, 1.83, 11.41], [0.01, 5.68, 11.41], [3.89, 2.02, 11.53], [3.89, 5.49, 11.53], [0.8, 1.72, 13.58], [0.8, 5.79, 13.58], [3.07, 1.9, 13.68], [3.07, 5.61, 13.68], [4.06, 0.0, 14.5], [0.05, 0.0, 14.6], [0.06, 3.75, 14.75], [3.76, 3.75, 14.84], [0.69, 0.0, 16.64], [3.14, 0.0, 16.74], [3.12, 3.75, 16.88], [0.99, 3.75, 16.99], [6.15, 1.86, 17.8], [6.15, 5.65, 17.8], [3.88, 2.03, 17.9], [3.88, 5.47, 17.9], [0.79, 1.71, 19.87], [0.9, 5.65, 19.95], [3.05, 2.11, 20.1], [3.17, 5.26, 20.2], [3.94, 0.02, 20.55], [-0.12, 0.01, 20.82], [0.18, 3.65, 21.31], [3.92, 3.54, 21.61], [0.55, 0.45, 22.78], [2.74, 14.36, 22.55], [3.56, 3.12, 23.85], [1.27, 3.78, 23.58], [-0.12, 2.29, 24.53], [0.26, 5.6, 24.46], [3.19, 0.99, 24.19], [4.22, 5.7, 24.1], [0.74, 9.23, 7.12], [0.74, 13.29, 7.12], [2.82, 9.37, 7.84], [2.82, 13.15, 7.84], [4.04, 7.5, 8.03], [0.05, 7.51, 8.15], [0.13, 11.26, 8.35], [3.8, 11.26, 8.5], [0.68, 7.51, 10.23], [3.14, 7.51, 10.33], [3.12, 11.26, 10.54], [0.99, 11.26, 10.64], [0.01, 9.34, 11.41], [0.01, 13.19, 11.41], [3.89, 9.53, 11.53], [3.89, 12.99, 11.53], [0.8, 9.23, 13.58], [0.8, 13.29, 13.58], [3.07, 9.4, 13.68], [3.07, 13.12, 13.68], [4.06, 7.51, 14.5], [0.05, 7.51, 14.6], [0.06, 11.26, 14.75], [3.76, 11.26, 14.84], [0.69, 7.51, 16.64], [3.14, 7.51, 16.74], [3.12, 11.26, 16.88], [0.99, 11.26, 16.99], [6.15, 9.37, 17.8], [6.15, 13.16, 17.8], [3.88, 9.54, 17.9], [3.88, 12.98, 17.9], [0.78, 9.24, 20.03], [0.67, 13.16, 20.1], [3.06, 9.19, 20.03], [2.93, 13.1, 20.0], [4.16, 7.32, 20.76], [0.14, 7.4, 20.9], [6.13, 11.15, 21.6], [3.68, 11.19, 20.96], [1.02, 7.33, 22.88], [3.38, 7.64, 23.01], [3.42, 11.25, 23.05], [1.45, 11.31, 23.86], [0.11, 8.28, 24.64], [0.01, 14.39, 24.61], [4.6, 9.62, 23.68], [4.48, 12.96, 23.66], [4.64, 11.36, 36.21], [6.18, 9.85, 35.67], [6.18, 11.36, 34.65], [1.57, 9.86, 34.0], [6.18, 11.36, 32.35], [4.64, 9.86, 31.7], [4.64, 11.36, 30.69], [6.18, 9.86, 30.02], [4.65, 11.36, 28.38], [0.04, 9.86, 27.68], [6.17, 11.35, 26.74], [1.61, 9.98, 26.03], [1.57, 11.36, 36.21], [3.1, 9.85, 35.67], [3.1, 11.36, 34.65], [4.64, 9.86, 34.0], [3.1, 11.36, 32.35], [1.57, 9.86, 31.7], [1.57, 11.36, 30.69], [3.11, 9.86, 30.03], [1.58, 11.35, 28.38], [3.11, 9.86, 27.71], [3.14, 11.35, 26.76], [4.64, 9.87, 26.07], [4.64, 14.36, 36.21], [6.18, 12.86, 35.67], [6.18, 14.36, 34.65], [1.57, 12.86, 34.0], [6.18, 14.36, 32.35], [4.64, 12.86, 31.7], [4.64, 14.36, 30.69], [6.18, 12.86, 30.02], [4.65, 14.36, 28.35], [0.03, 12.86, 27.66], [6.19, 14.36, 26.67], [1.6, 12.71, 26.03], [1.57, 14.36, 36.21], [3.1, 12.86, 35.67], [3.1, 14.36, 34.65], [4.64, 12.86, 34.0], [3.1, 14.36, 32.35], [1.57, 12.86, 31.7], [1.57, 14.36, 30.69], [3.1, 12.86, 30.03], [1.57, 14.35, 28.35], [3.1, 12.84, 27.71], [3.09, 14.32, 26.75], [4.6, 12.82, 26.05], [4.64, 2.35, 36.21], [6.18, 0.85, 35.67], [6.18, 2.35, 34.65], [1.57, 0.85, 34.0], [6.18, 2.35, 32.35], [4.64, 0.85, 31.7], [4.64, 2.35, 30.69], [6.18, 0.85, 30.01], [4.65, 2.36, 28.35], [6.19, 0.85, 27.67], [6.18, 2.34, 26.67], [1.66, 0.86, 26.05], [1.57, 2.35, 36.21], [3.1, 0.85, 35.67], [3.1, 2.35, 34.65], [4.64, 0.85, 34.0], [3.1, 2.35, 32.35], [1.57, 0.85, 31.7], [1.57, 2.35, 30.69], [3.11, 0.85, 30.02], [1.55, 2.35, 28.36], [3.1, 0.84, 27.74], [3.09, 2.37, 26.78], [4.56, 0.89, 26.11], [4.64, 5.35, 36.21], [6.18, 3.85, 35.67], [6.18, 5.35, 34.65], [1.57, 3.85, 34.0], [6.18, 5.35, 32.35], [4.64, 3.85, 31.7], [4.64, 5.35, 30.69], [6.18, 3.85, 30.02], [4.65, 5.35, 28.37], [6.18, 3.85, 27.63], [6.2, 5.37, 26.71], [1.62, 3.85, 25.99], [1.57, 5.35, 36.21], [3.1, 3.85, 35.67], [3.1, 5.35, 34.65], [4.64, 3.85, 34.0], [3.1, 5.35, 32.35], [1.57, 3.85, 31.7], [1.57, 5.35, 30.69], [3.1, 3.85, 30.03], [1.54, 5.35, 28.37], [3.09, 3.86, 27.72], [3.05, 5.36, 26.81], [4.5, 3.96, 25.94], [4.64, 8.35, 36.21], [6.18, 6.85, 35.67], [6.18, 8.35, 34.65], [1.57, 6.85, 34.0], [6.18, 8.36, 32.35], [4.64, 6.85, 31.7], [4.64, 8.35, 30.69], [6.18, 6.85, 30.02], [4.65, 8.36, 28.37], [6.18, 6.86, 27.7], [6.19, 8.36, 26.71], [1.62, 6.87, 26.17], [1.57, 8.35, 36.21], [3.1, 6.85, 35.67], [3.1, 8.35, 34.65], [4.64, 6.85, 34.0], [3.1, 8.36, 32.35], [1.57, 6.85, 31.7], [1.57, 8.35, 30.69], [3.11, 6.85, 30.04], [1.57, 8.36, 28.37], [3.11, 6.87, 27.77], [3.12, 8.37, 26.72], [4.58, 6.78, 26.1]], "largest_force_eV_per_A": 0.079}, "notes_on_the_results": {"known_limit": "The crystals have begun to react or mix, which the values include, where atoms have lost at least half of their shortest bonds to their own crystal and are bonded to the other: 2 S of Cu₂MgSiS₄ (from Cu to V). Against measurements of liquid metals on crystals with a gap, this method's works of separation did worse than predicting no change. They are those of ideal, clean faces, and can be many times the measured ones, above all on diamond, SiC and nitrides. Where a line on other endings gives only their values, their warnings weren't printed. Such an ending may have a field, charge in its bands, next to no gap or rearranged atoms, as about half of those in a test of junctions did.", "warnings": ["The interface has rearranged, moving an atom of Cu in Cu₂MgSiS₄ by 1.3 Å. The work includes that, and another search could end elsewhere."]}, "run_times": ["structure search with the learned potential PET-MAD and D3 (216 atoms): 369 s on 16 vCPUs (AMD EPYC).", "r²SCAN+rVV10 potentials and edges of a bulk crystal in our DFT code (16 atoms): 19 s on 16 vCPUs (Intel Xeon).", "HSE06 band edges of a bulk crystal in our DFT code (16 atoms): 22 s on 16 vCPUs (Intel Xeon).", "r²SCAN+rVV10 relaxation of a slab in our DFT code, 4 runs (96 to 216 atoms): 86 to 2,232 s each on 16 vCPUs (AMD EPYC, Intel Xeon).", "r²SCAN+rVV10 single point of a slab in our DFT code, 4 runs (96 to 216 atoms): 29 to 591 s each on 16 vCPUs (AMD EPYC, Intel Xeon).", "r²SCAN+rVV10 relaxation of a slab in our DFT code (120 atoms): 398 s on 16 vCPUs (AMD EPYC).", "r²SCAN+rVV10 single point of a slab in our DFT code (120 atoms): 156 s on 16 vCPUs (AMD EPYC)."]}